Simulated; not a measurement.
{"formula": "Fr2Ga2SeS3", "space_group": "P1", "property": "effective masses", "method": {"name": "r²SCAN+rVV10 without spin–orbit coupling or phonons, as the bare bands' conductivity masses, averaged over each edge's carriers at 300 K", "program": "The DFT code and BoltzTraP2 26.3.1", "known_error": "In our tests against HSE06 with spin–orbit coupling, r²SCAN's mean masses were 8% off for the electrons of 12 semiconductors and 13% off for the holes of nine, which were mostly too light."}, "notes": ["A carrier's mass is the harmonic mean over directions.", "The distance to the next band is the least at one k-point, among the states within 0.1 eV of the edge.", "Spin–orbit coupling on its heavy atoms can change the masses markedly.", "The remaining notes are on the crystal's structure and ground state.", "Nearly all the compounds of Fr from which the hull is built are copies of like elements' compounds, so a missing competing phase is likelier than usual.", "The gap in r²SCAN+rVV10 is typically 20 to 30% too narrow, by our tests."], "values": {"electron_mass_mₑ": 0.42, "electron_masses_by_direction_mₑ": {"at 6° from the normal to the bc plane": 0.3, "at 7° from [011]": 0.41, "at 5° from [01−1]": 0.67}, "electron_density_of_states_mass_mₑ": 0.48, "effective_density_of_conduction_states_at_300_K_per_cm3": 8.3e+18, "conduction_bottom_at": "Γ", "distance_to_the_next_conduction_band_eV": 0.34, "hole_mass_mₑ": 2.8, "hole_masses_by_direction_mₑ": {"at 17° from the normal to the bc plane": 2.0, "at 13° from [1−1−1]": 2.3, "at 5° from [01−1]": 8.4}, "hole_density_of_states_mass_mₑ": 3.9, "effective_density_of_valence_states_at_300_K_per_cm3": 1.9e+20, "valence_top_at": "Γ", "distance_to_the_next_valence_band_eV": 0.06}, "structure": {"cell": {"a": 5.988, "b": 7.271, "c": 7.31, "alpha": 118.28, "beta": 103.82, "gamma": 99.77}, "sites": [["Fr", "1a", 0, 0, 0], ["Fr", "1a", 0.4773, 0.3109, 0.7299], ["Ga", "1a", -0.0005, 0.658, 0.3702], ["Ga", "1a", 0.4946, 0.662, 0.3647], ["Se", "1a", 0.6642, 0.3684, 0.3019], ["S", "1a", 0.1416, 0.5677, 0.085], ["S", "1a", 0.3535, 0.7585, 0.6512], ["S", "1a", 0.8243, 0.9268, 0.4301]], "relaxed_in": "r²SCAN+rVV10", "starting_structure": "a guess, made by putting other elements into another crystal's structure, with its cell estimated from like compounds, by learned potentials and a fit to DFT's volumes"}, "ground_state": {"method": "r²SCAN+rVV10", "program": "dft", "energy_above_hull_meV_per_atom": 1, "magnetic_order": "none"}, "run_times": {"this_property": ["r²SCAN+rVV10 single point with band energies, 5 runs (8 atoms, 36 k-points): from 30 s (bands at 106 k-points) to 89 s (bands at 269 k-points) on 16 vCPUs (Intel Xeon), summing to 4.8 min.", "r²SCAN+rVV10 single point with band energies (8 atoms, 36 k-points, bands at 1 k-point): 53 s on 4 vCPUs (Intel Xeon).", "BoltzTraP2, band interpolation and Boltzmann transport (8 atoms, 5 bands, 637 irreducible k-points): 9 s on 4 vCPUs (Intel Xeon).", "Together these used 81 vCPU-minutes."]}}